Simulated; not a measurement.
{"formula": "Ba2LaNbO6", "space_group": "I4/m", "property": "band gap", "method": {"name": "HSE06, without phonons or spin–orbit coupling, but for the values that name the coupling", "program": "dft"}, "notes": ["HSE06's band edges were sought on its k-mesh, at points where the ground state's bands lie at or near their edges, and where its own levels pointed to a narrower gap. So a place that symmetry doesn't fix is usually taken from those bands, and is only rough.", "Coordinates of k are in the reciprocal axes of the conventional cell."], "values": {"band_gap_eV": 4.57, "gap_type": "indirect", "valence_top_at": "near k = (0.23, 0.07, 1)", "conduction_bottom_at": "zone-boundary point k = (0.5, 0.5, 0)", "least_direct_gap_eV": 4.68, "least_direct_gap_at": "zone-boundary point k = (0.5, 0.5, 0)", "band_gap_with_spin_orbit_eV": 4.56}, "structure": {"cell": {"a": 6.075, "c": 8.765}, "sites": [["Ba", "4d", 0, 0.5, 0.25], ["La", "2a", 0, 0, 0], ["Nb", "2b", 0, 0, 0.5], ["O", "4e", 0, 0, 0.271], ["O", "8h", 0.2201, 0.326, 0]], "relaxed_in": "r²SCAN", "starting_structure": "a guess, made by putting other elements into another crystal's structure, and relaxing or resizing it with learned potentials"}, "ground_state": {"method": "r²SCAN", "program": "dft", "energy_above_hull_meV_per_atom": 0, "band_gap_eV": 3.58, "magnetic_order": "none"}, "notes_on_the_results": {"notes": ["The gap with spin–orbit coupling is HSE06's, less the 0.01 eV that the coupling takes from the gap in r²SCAN on this structure."], "on_the_method": {"known_error": "In our tests on 35 oxides of early transition metals to which it gave over 4 eV, HSE06's gap was always wider than the measured one, mostly an edge of absorption, by 1.0 eV on average."}}, "run_times": {"this_property": ["HSE06 single point with band energies (10 atoms, 3×3×3 k-mesh, bands at 7 k-points): 13 s on 16 vCPUs (AMD EPYC).", "r²SCAN+SOC single point with band energies (10 atoms, 4×4×4 k-mesh, with a search for the band edges over many further k-points): 10 s on 16 vCPUs (AMD EPYC).", "Together these used 6.1 vCPU-minutes.", "Of these, the runs added for a study of the band edges with spin–orbit coupling (methods run: r²SCAN+SOC) used 2.7 vCPU-minutes.", "A calculation may also rest on runs that weren't added for it."]}}